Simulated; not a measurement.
{"reaction": "Ru(Me-amd)2(CO)2 + OH → Ru(CH3NC(CH3)NCH2)(Me-amd)(CO)2 + H2O", "what": "Abstraction in the gas: OH takes H from C.", "abbreviations": {"Me-amd": "N,N'-dimethylacetamidinate, C4H9N2"}, "about": "One reaction of two uncharged molecules in the gas. The first is a precursor for atomic layer or chemical vapour deposition, a fragment of one or the product of its earlier exchanges, and the other a co-reactant, etchant, by-product or radical that it may meet. Such reactions run where doses overlap, and are only analogues of those on a surface. The reaction was listed by rule, so the same pair may react faster in another way, and its molecules may never have been made. Each is taken as a monomer, though some, such as BH3 and many of Al's, dimerise. Formulas show which atoms are joined, and no multiple bonds.", "method": {"program": "PySCF 2.15.1, in Gaussian basis sets with density fitting. Elements beyond Kr have scalar-relativistic core potentials, and lighter ones no relativity.", "search": "The learned potential OrbMol-v2 searched each molecule's shapes, conformers and spins. It sought the path from random guesses with the bonds half made, and by drawing the free molecules together, and followed each saddle down on both sides. Isomers of one complex are taken to interconvert freely.", "structures": "The lowest few forms of each molecule and the lowest path's saddles were relaxed in ωB97X-D3(BJ), in def2-TZVP with def2-SVP on C and H. So were that path's intermediates, and the reactants' complex and the deepest one where the potential binds them by over 34 kJ/mol, in one whole spin. That functional also gave the harmonic vibrations (by finite differences), the dipoles, the Mayer bond orders and the Hirshfeld charges, whose free atoms are spherical, spin-restricted Hartree–Fock ones.", "energies": "Single points on those structures in def2-TZVPD, with no counterpoise correction. ωB97M-V is the main method, and each molecule has the spin that is lowest in it. Open shells are unrestricted, and so is a singlet saddle, pair's complex or molecule with a partly filled d shell, where ωB97X-D3(BJ) finds that lower. Those states were tested for stability only in that functional, from which the others start. The d⁰ molecules of Cr, Ru and Os were tested too, unless a doubt says otherwise, but are taken as open shells only where all four functionals prefer that by 8 kJ/mol or more, since exact exchange favours it. Other singlet molecules are restricted and untested. r²SCAN has no exact exchange, and usually puts barriers too low. Spin–orbit coupling is left out, but for the levels of free O, OH and halogen atoms, which are from separate first-order PBE0 runs in our DFT code.", "thermal_terms": "Ideal gases at 1 bar, of rigid rotors with unscaled harmonic vibrations, each in one conformer. The entropy of modes under about 100 cm⁻¹ is damped by Grimme's formula. All the methods share these terms.", "rates": "Transition-state theory from the free reactants over each saddle, with Eckart's tunnelling. That is in series with their meeting, as hard spheres 5 Å across, and with the products' parting, by detailed balance with such a meeting (or for a single product, with its falling apart at kT/h). They're forward rates, in the limit of high pressure, with any complex in a steady state. An error of 10 kJ/mol changes one eightfold at 300 °C. The shared entropies' error can be tenfold too, and isn't in the spread."}, "known_errors": ["Against measurements on small molecules, ωB97M-V missed three of our five marks. Its reaction enthalpies are off by 7 kJ/mol on average (8%) in 27 cases with no transition metal, which passed, and by 20 (24%) in 14 with one, which missed. Its 16 rates of abstraction are off threefold on average, which passed. Its 12 other rates are off twentyfold, and their changes between like cases by 106%, which missed. The worst are its only two of transition metals: Ti(NMe2)4 with NH3 is ten million times too slow, for no known reason, and Fe(CO)4 with H2, which changes spin, 20,000 times too fast. Its 20 activation energies are off by 7 kJ/mol (42%), which missed. In that order CCSD(T), which lacks that Ti case, is off by 6%, 16%, elevenfold, eightfold and 21%. Four more cases have no calculated rate. Nearly all the rates are of silanes and germanes, and none is of Mo, W, Ru, Rh or Ir, nor of an exchange between centres, a silylation, an addition to an oxo or a transfer of O.", "In 47 random cases with a rate, most of them small, a separate search from other random starts gave one over ten times higher in 1 (2%), by 300,000 times, and over ten times lower in 2.", "DFT refines only the potential's lowest saddle for a stage, unless that fails. "], "molecules": {"Ru(Me-amd)2(CO)2": {"spin": "singlet", "reacting_bonds": ["C–H 1.10 Å, order 0.96"], "charges_e": ["Ru +0.42", "C -0.07"], "dipole_D": 4.55, "symmetry_number": 2}, "OH": {"spin": "doublet", "dipole_D": 1.75, "symmetry_number": 1}, "Ru(CH3NC(CH3)NCH2)(Me-amd)(CO)2": {"spin": "doublet", "charges_e": ["Ru +0.42"], "dipole_D": 3.6, "symmetry_number": 1}, "H2O": {"spin": "singlet", "reacting_bonds": ["O–H 0.96 Å, order 1.00"], "dipole_D": 2.05, "symmetry_number": 2}}, "reaction_enthalpy_at_298_K_kJ_mol": {"ωB97M-V": -135.8, "PW6B95-D3(BJ)": -141.7, "PBE0-D3(BJ)": -139.2, "r²SCAN-D4": -145.1, "range": "9.3 kJ/mol, 7% of their mean size", "signs": "agree"}, "of_which_zero_point_kJ_mol": -1.0, "reaction_entropy_at_298_K_J_mol_K": -1.7, "ωB97M-V_reaction_free_energy_at_1_bar_kJ_mol": {"100 °C": -135.9, "200 °C": -137.0, "300 °C": -138.3, "400 °C": -139.8}, "paths": [{"whole_spin": "doublet", "tries": 88, "path": "The lowest found. A lower one may exist.", "stages": [{"no_barrier": "On the potential the free reactants can fall together into the products' complex with no barrier. ωB97X-D3(BJ) single points at 18 places on that approach, from -1 to -139 kJ/mol over those molecules in their lowest spins, show none over 4 kJ/mol, though one between two of them wouldn't show, and that functional and basis tend to bind more than ωB97M-V does."}], "lowest_complexes_found": [{"what": "the products' complex", "enthalpy_over_the_free_reactants_at_298_K_kJ_mol": {"ωB97M-V": -156.7, "PW6B95-D3(BJ)": -159.3, "PBE0-D3(BJ)": -161.7, "r²SCAN-D4": -167.9, "range": "11.2 kJ/mol, 7% of their mean size", "signs": "agree"}, "entropy_at_298_K_J_mol_K": -141.2, "parting": ["C–H 2.92 Å, order 0.00"], "forming": ["O–H 0.97 Å, order 0.99"], "charge_on_the_first_reactants_atoms_e": 0.22, "spin_on_them": 0.97}, {"what": "the reactants' complex", "enthalpy_over_the_free_reactants_at_298_K_kJ_mol": {"ωB97M-V": -31.2, "PW6B95-D3(BJ)": -38.4, "PBE0-D3(BJ)": -36.1, "r²SCAN-D4": -52.1, "range": "20.9 kJ/mol, 53% of their mean size", "signs": "agree"}, "entropy_at_298_K_J_mol_K": -129.8, "parting": ["C–H 1.10 Å, order 0.94"], "forming": ["O–H 2.69 Å, order 0.00"], "other_bonds_between_the_two": ["N–O 2.28 Å, order 0.27"], "charge_on_the_first_reactants_atoms_e": 0.16, "spin_on_them": 0.26}]}], "rates": {"no_saddle": "The methods enter only by the reaction's free energy, so their agreement says nothing of the rate's error.", "°C": [100, 200, 300, 400], "log10_rate_constant_cm3_per_molecule_and_s": {"hard spheres": [-9.3, -9.2, -9.2, -9.1]}, "ωB97M-V_log10_chance_per_collision": [0.0, 0.0, 0.0, 0.0], "ωB97M-V_limited_at_300_°C_by": "the reactants' meeting, so this is only a ceiling, and the need to line up can make the real rate far lower"}, "run_times": ["search over shapes, conformers and spins, with the learned potential OrbMol-v2, 2 runs (34 to 35 atoms): 347 to 506 s each on 16 vCPUs (AMD EPYC).", "ωB97X-D3(BJ) relaxations and vibrations, and single points in four functionals, in PySCF, 2 runs (34 to 35 atoms): 7,007 to 10,235 s each on 32 vCPUs (AMD EPYC, Intel Xeon).", "search over shapes, conformers and spins, with the learned potential OrbMol-v2, 2 runs (2 to 3 atoms): 9 to 13 s each on 4 vCPUs (Intel Xeon).", "ωB97X-D3(BJ) relaxations and vibrations, and single points in four functionals, in PySCF, 2 runs (2 to 3 atoms): 7 to 18 s each on 4 vCPUs (AMD EPYC).", "search for a reaction's path, with the learned potential OrbMol-v2 (37 atoms): 2,763 s on 16 vCPUs (AMD EPYC).", "ωB97X-D3(BJ) single points along a path, in PySCF (37 atoms): 3,585 s on 32 vCPUs (AMD EPYC).", "ωB97X-D3(BJ) relaxation of a complex, its vibrations, and single points in four functionals, in PySCF, 2 runs (37 atoms): 15,371 to 17,241 s each on 32 vCPUs (AMD EPYC, Intel Xeon)."]}